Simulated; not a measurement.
{"formula": "Sr4Rh2HfO9", "space_group": "P321", "property": "effective masses", "method": {"name": "r²SCAN without spin–orbit coupling or phonons, as the bare bands' conductivity masses, averaged over each edge's carriers at 300 K", "program": "The DFT code and BoltzTraP2 26.3.1"}, "notes": ["A carrier's mass is the harmonic mean over directions.", "The distance to the next band is the least at one k-point, among the states within 0.1 eV of the edge.", "Values are capped at 50 mₑ. A heavier mass is only rough, and the interpolation's noise can make it far too light.", "The remaining notes are on the crystal's structure and ground state.", "In our tests on compounds of Rh, Ir, Pd, Pt or Au with oxygen or a halogen, the gap in r²SCAN was typically 30 to 50% narrower than HSE06's, which may itself be too wide."], "caution": "Some of these results are doubtful; see the notes after them.", "values": {"electron_mass_mₑ": 7.5, "electron_masses_by_direction_mₑ": {"in the ab plane": 34, "along c": 3.0}, "electron_density_of_states_mass_mₑ": 15, "effective_density_of_conduction_states_at_300_K_per_cm3": 1.4e+21, "conduction_bottom_at": "L", "distance_to_the_next_conduction_band_eV": 0.0, "hole_mass_mₑ": 9.9, "hole_masses_by_direction_mₑ": {"in the ab plane": "over 50", "along c": 3.6}, "hole_density_of_states_mass_mₑ": 10, "effective_density_of_valence_states_at_300_K_per_cm3": 8.5e+20, "valence_top_at": "Γ", "distance_to_the_next_valence_band_eV": 0.0}, "structure": {"cell": {"a": 9.681, "c": 8.161}, "sites": [["Sr", "3e", 0.3694, 0, 0], ["Sr", "3f", 0.3219, 0, 0.5], ["Sr", "6g", 0.0363, 0.7006, 0.7476], ["Rh", "2c", 0, 0, 0.3333], ["Rh", "2d", "1/3", "2/3", 0.5694], ["Rh", "2d", "1/3", "2/3", 0.9029], ["Hf", "1a", 0, 0, 0], ["Hf", "2d", "1/3", "2/3", 0.2389], ["O", "3f", 0.8428, 0, 0.5], ["O", "6g", 0.0036, 0.1646, 0.1717], ["O", "6g", 0.1609, 0.5153, 0.7363], ["O", "6g", 0.179, 0.6836, 0.0641], ["O", "6g", 0.188, 0.6937, 0.4086]], "relaxed_in": "r²SCAN", "starting_structure": "a guess, made by putting other elements into another crystal's structure, and relaxing or resizing it with learned potentials"}, "ground_state": {"method": "r²SCAN", "program": "dft", "energy_above_hull_meV_per_atom": 0, "magnetic_order": "none"}, "notes_on_the_results": {"notes": ["Holes, whose edge lies at Γ: 67 mₑ in the ab plane and 3.65 along c, with a harmonic mean of 9.87. Their density-of-states mass, with all bands and valleys, is 10.5 mₑ. At the edge's own wavevector, the next band lies 0.06 eV lower. Among the states within 0.1 eV of the edge, that vertical distance falls to zero."], "on_the_method": {"known_error": "We have no test on bands as narrow as its electrons' and holes', whose masses depend strongly on the functional, and whose real carriers often hop as small polarons."}}, "run_times": {"this_property": ["r²SCAN single point with band energies, 5 runs (48 atoms, 18 k-points): from 35 s (bands at 19 k-points) to 5.4 min (bands at 320 k-points) on 16 vCPUs (AMD EPYC), summing to 16 min.", "BoltzTraP2, band interpolation and Boltzmann transport (48 atoms, 20 bands, 269 irreducible k-points): 5 s on 4 vCPUs (Intel Xeon).", "Together these used 4.3 vCPU-hours."]}}